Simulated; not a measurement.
{"subject": "Diffusion of Rh's own atoms along the coincidence interface of Rh(111) with two sheets of graphene", "series": ["Solutes and the host's own atoms diffusing along the coincidence interface of Rh(111) with two sheets of graphene, in which the moving element changes", "Diffusion of the host's own atoms along interfaces of Rh (fcc), in which the liner or cap changes"], "method": "Plane-wave PAW r²SCAN+rVV10, at a cutoff of 450 eV, with no spin–orbit coupling, zero-point energy, tunnelling or entropy. The periodic cell has 155 sites and one defect, 9.7 Å from its images. Its size is fixed, as are the atoms at its second interface, 15.8 Å away through the Rh and 6.4 Å on the other side. The sheets were kept from sliding as a whole. The perfect crystal's cell has 108 sites, and meshes that are about as dense. A learned potential proposed the defect's forms and the hops between them, some of several atoms at once, from 4.5 Å into the Rh, where heights are negative, to 1.0 Å beyond the interface. An optimiser of ours then relaxed on r²SCAN+rVV10's forces the forms that might be lowest, and the forms and saddles of the lowest routes, aiming at 0.03 eV/Å, on 6 k-points and with a Gaussian smearing of 0.25 eV. Those runs had no spin. For some lesser hop it found only a path that stays under the route's top, and no saddle. Hops in which atoms pass from site to site in a ring round the cell were left out. Each relaxed hop was traced from end to end, in steps that move no atom by more than about 1 Å, so a short one may have no points but its ends and its top. No frequencies were calculated. Each energy is a single point on 35 k-points, with a search for lower electronic states, extrapolated from a smearing of 0.15 eV. There the program solves a few k-points and interpolates to the rest, and the search's trials take a coarser mesh. The other methods are such single points on r²SCAN+rVV10's deciding structures, on 35 k-points, scaled to their own volume of Rh: rev-vdW-DF2 (390 eV, lengths × 1.0064) and RPBE+D4 (390 eV, lengths × 0.995). Lengths, charges and moments are r²SCAN+rVV10's. A route is a chain of hops that carries the defect on without end, at least partly along the named direction, and its migration barrier is its highest point over that defect's lowest form. An activation energy adds the cost of forming that defect, with the host's atoms taken from or given to the perfect crystal.", "known_errors": "In random cases without a gap, a second search, twice as hard and on another potential, changed the easiest direction's value by 0.03 eV on average (2% of the mean value), and by over 0.1 eV in 4 of 32, and the other direction's by 0.02 eV on average (1% of the mean value), and by over 0.1 eV in 3 of 32. In tests, mostly of metals' grain boundaries, a new search in a cell of about twice the area changed the easiest direction's value by 0.15 eV on average (8% of the mean value), and by over 0.1 eV in 7 of 12, and the other direction's by 0.13 eV on average (6% of the mean value), and by over 0.1 eV in 3 of 11. One ordered boundary or interface at 0 K isn't a real one, which is more disordered and has many routes.", "lab_check": "This sort missed its lab check, of activation energies along wires' interfaces. Differences between liners or caps were off by 0.39 eV, or 128% of their measured size. Real liners and caps are often amorphous, and ours are crystals.", "clean_interface": {"method": "r²SCAN+rVV10", "surface_cells_of_wire_and_partner": [13, 16], "angle_between_their_shortest_lattice_vectors_deg": 13.9, "wire_strain_percent": 0, "partner_principal_strains_percent": [-1.6, -1.6], "wire_thickness_A": 15.8, "partner_thickness_A": 6.4, "wire_atoms_in_a_full_layer": 13, "wire_atoms_added_at_the_interface": 0, "wires_outer_layers": [{"atoms": 13, "spacing_from_the_partners_first_layer_A": 3.16}], "pairs_across_the_interface": {"Rh-C": {"shortest_A": 2.91}}, "work_of_separation_J_m2": 0.61, "work_of_parting_one_layer_within_the_wire_J_m2": 5.23, "found_by": "learned potentials' searches over translations and the number of the wire's atoms, with the lowest forms relaxed in r²SCAN+rVV10. The orientation and termination were chosen, and the interface was kept sharp."}, "doubts": ["Some of these results are doubtful; see the notes after them."], "in_the_perfect_crystal": [{"defect": "the Rh vacancy", "searched": {"PET-MAD": {"starts": 5, "forms": 1, "paths": 1}, "r²SCAN+rVV10": {"forms": 1, "paths": 1}}, "forms": [{"form": "A", "emptiest_Rh_site_before_it_was_emptied": {"neighbours_A": {"Rh": [2.68, 2.68, 2.68, 2.68, 2.68, 2.68, 2.68, 2.68, 2.68, 2.68, 2.68, 2.68]}, "next_atom_beyond_those_A": 3.79, "Voronoi_volume_A3": 13.6}, "nearest_atom_to_that_site_now_A": 2.63, "over_the_lowest_form_eV": {"r²SCAN+rVV10": 0.0}}], "formation_energy_eV": {"r²SCAN+rVV10": 1.97, "rev-vdW-DF2": 1.92, "RPBE+D4": 2.63}, "main_hops": [{"hop": 1, "between_forms": ["A", "A"], "atoms_that_move_A": [["Rh", 2.59]], "Rh_at_the_top": {"neighbours_A": {"Rh": [2.45, 2.45, 2.45, 2.45, 2.89, 2.89, 2.89, 2.89]}, "next_atom_beyond_those_A": 3.52, "Voronoi_volume_A3": 17.0, "Bader_charge_e": 0.08}, "top_over_its_two_ends_eV": {"r²SCAN+rVV10": [1.96, 1.96]}, "top_over_the_lowest_form_eV": {"r²SCAN+rVV10": 1.96}}], "lowest_route_in_any_direction": {"hops_in_a_repeat": 1, "repeat_A": 2.67, "highest_hop": 1, "migration_barrier_eV": {"r²SCAN+rVV10": 1.96, "rev-vdW-DF2": 1.88, "RPBE+D4": 2.04}}}, {"defect": "the Rh interstitial", "searched": {"PET-MAD": {"starts": 40, "forms": 3, "paths": 815}, "r²SCAN+rVV10": {"forms": 3, "paths": 1, "further_tops_looked_at": 4}}, "forms": [{"form": "A", "Rh_atom_farthest_off_a_site": {"neighbours_A": {"Rh": [2.31, 2.31, 2.31, 2.31, 2.31, 2.31]}, "next_atom_beyond_those_A": 3.25, "Voronoi_volume_A3": 12.0, "from_the_nearest_Rh_site_A": 1.89, "Bader_charge_e": 0.0}, "host_atoms_well_off_their_sites": 1, "over_the_lowest_form_eV": {"r²SCAN+rVV10": 0.0}}, {"form": "B", "Rh_atom_farthest_off_a_site": {"neighbours_A": {"Rh": [2.31, 2.31, 2.31, 2.31, 2.31, 2.31]}, "next_atom_beyond_those_A": 3.25, "Voronoi_volume_A3": 12.0, "from_the_nearest_Rh_site_A": 1.89, "Bader_charge_e": 0.0}, "host_atoms_well_off_their_sites": 1, "over_the_lowest_form_eV": {"r²SCAN+rVV10": 0.0}}, {"form": "C", "Rh_atom_farthest_off_a_site": {"neighbours_A": {"Rh": [2.16, 2.35, 2.35, 2.36, 2.36, 2.72, 2.84, 2.86, 2.86, 2.87]}, "next_atom_beyond_those_A": 3.75, "Voronoi_volume_A3": 12.1, "from_the_nearest_Rh_site_A": 1.08, "Bader_charge_e": -0.0}, "host_atoms_well_off_their_sites": 2, "over_the_lowest_form_eV": {"r²SCAN+rVV10": 0.23}}], "formation_energy_eV": {"r²SCAN+rVV10": 6.83, "rev-vdW-DF2": 6.53, "RPBE+D4": 7.57}, "main_hops": [{"hop": 1, "between_forms": ["C", "B"], "atoms_that_move_A": [["Rh", 0.81]], "Rh_at_the_top": {"neighbours_A": {"Rh": [2.17, 2.33, 2.33, 2.33, 2.33, 2.56]}, "next_atom_beyond_those_A": 2.95, "Voronoi_volume_A3": 12.0, "Bader_charge_e": 0.0}, "top_over_its_two_ends_eV": {"r²SCAN+rVV10": [0.02, 0.25]}, "top_over_the_lowest_form_eV": {"r²SCAN+rVV10": 0.25}}], "lowest_route_in_any_direction": {"hops_in_a_repeat": 2, "repeat_A": 3.79, "highest_hop": 1, "migration_barrier_eV": {"r²SCAN+rVV10": 0.25, "rev-vdW-DF2": 0.22, "RPBE+D4": 0.18}}}], "at_the_interface": [{"defect": "the Rh vacancy", "searched": {"PET-MAD": {"starts": 42, "forms": 10, "paths": 52}, "r²SCAN+rVV10": {"forms": 8, "paths": 5, "further_tops_looked_at": 17}}, "forms": [{"form": "A", "emptiest_Rh_site_before_it_was_emptied": {"height_A": -1.58, "neighbours_A": {"Rh": [2.65, 2.65, 2.65, 2.67, 2.67, 2.68, 2.68, 2.69, 2.69]}, "next_atom_beyond_those_A": 3.15, "Voronoi_volume_A3": 15.9}, "nearest_atom_to_that_site_now_A": 2.59, "over_the_lowest_form_eV": {"r²SCAN+rVV10": 0.0}}, {"form": "B", "emptiest_Rh_site_before_it_was_emptied": {"height_A": -1.58, "neighbours_A": {"Rh": [2.65, 2.65, 2.65, 2.67, 2.68, 2.68, 2.68, 2.69, 2.69]}, "next_atom_beyond_those_A": 3.15, "Voronoi_volume_A3": 15.9}, "nearest_atom_to_that_site_now_A": 2.58, "over_the_lowest_form_eV": {"r²SCAN+rVV10": 0.01}}, {"form": "C", "emptiest_Rh_site_before_it_was_emptied": {"height_A": -1.58, "neighbours_A": {"Rh": [2.65, 2.65, 2.65, 2.67, 2.67, 2.67, 2.67, 2.68, 2.69]}, "next_atom_beyond_those_A": 3.21, "Voronoi_volume_A3": 16.1}, "nearest_atom_to_that_site_now_A": 2.59, "over_the_lowest_form_eV": {"r²SCAN+rVV10": 0.02}}, {"form": "D", "emptiest_Rh_site_before_it_was_emptied": {"height_A": -1.59, "neighbours_A": {"Rh": [2.64, 2.65, 2.65, 2.67, 2.68, 2.68, 2.68, 2.68, 2.68]}, "next_atom_beyond_those_A": 3.38, "Voronoi_volume_A3": 16.2}, "nearest_atom_to_that_site_now_A": 2.59, "over_the_lowest_form_eV": {"r²SCAN+rVV10": 0.02}}, {"form": "E", "emptiest_Rh_site_before_it_was_emptied": {"height_A": -3.74, "neighbours_A": {"Rh": [2.65, 2.65, 2.65, 2.66, 2.66, 2.66, 2.68, 2.68, 2.68, 2.68, 2.68, 2.68]}, "next_atom_beyond_those_A": 3.77, "Voronoi_volume_A3": 13.4}, "nearest_atom_to_that_site_now_A": 2.52, "over_the_lowest_form_eV": {"r²SCAN+rVV10": 0.15}}], "formation_energy_eV": {"r²SCAN+rVV10": 1.37, "rev-vdW-DF2": 1.32, "RPBE+D4": 1.68}, "main_hops": [{"hop": 1, "between_forms": ["B", "D"], "atoms_that_move_A": [["Rh", 2.69]], "Rh_at_the_top": {"height_A": -1.4, "neighbours_A": {"Rh": [2.43, 2.47, 2.51]}, "next_atom_beyond_those_A": 2.83, "Voronoi_volume_A3": 20.1, "Bader_charge_e": 0.06, "moment_muB": 0.38}, "top_over_its_two_ends_eV": {"r²SCAN+rVV10": [1.39, 1.38]}, "top_over_the_lowest_form_eV": {"r²SCAN+rVV10": 1.4}}, {"hop": 2, "between_forms": ["B", "C"], "atoms_that_move_A": [["Rh", 2.69]], "Rh_at_the_top": {"height_A": -1.52, "neighbours_A": {"Rh": [2.41, 2.47, 2.5]}, "next_atom_beyond_those_A": 2.85, "Voronoi_volume_A3": 20.3, "Bader_charge_e": 0.04, "moment_muB": 0.43}, "top_over_its_two_ends_eV": {"r²SCAN+rVV10": [1.45, 1.44]}, "top_over_the_lowest_form_eV": {"r²SCAN+rVV10": 1.46}}, {"hop": 3, "between_forms": ["B", "D"], "atoms_that_move_A": [["Rh", 2.7]], "Rh_at_the_top": {"height_A": -1.52, "neighbours_A": {"Rh": [2.43, 2.46, 2.48]}, "next_atom_beyond_those_A": 2.85, "Voronoi_volume_A3": 20.3, "Bader_charge_e": 0.04}, "top_over_its_two_ends_eV": {"r²SCAN+rVV10": [1.45, 1.44]}, "top_over_the_lowest_form_eV": {"r²SCAN+rVV10": 1.46}}, {"hop": 4, "between_forms": ["A", "C"], "atoms_that_move_A": [["Rh", 2.69]], "Rh_at_the_top": {"height_A": -1.52, "neighbours_A": {"Rh": [2.42, 2.46, 2.49]}, "next_atom_beyond_those_A": 2.85, "Voronoi_volume_A3": 20.2, "Bader_charge_e": 0.04}, "top_over_its_two_ends_eV": {"r²SCAN+rVV10": [1.46, 1.44]}, "top_over_the_lowest_form_eV": {"r²SCAN+rVV10": 1.46}}], "lowest_route_along_[-101]": {"hops_in_a_repeat": 5, "repeat_A": {"[-101]": 9.38, "[1-21]": 2.32}, "highest_hop": 4, "migration_barrier_eV": {"r²SCAN+rVV10": 1.46, "rev-vdW-DF2": 1.4, "RPBE+D4": 1.42}}, "lowest_route_along_[1-21]": {"hops_in_a_repeat": 5, "repeat_A": {"[-101]": 9.38, "[1-21]": 2.32}, "highest_hop": 4, "migration_barrier_eV": {"r²SCAN+rVV10": 1.46, "rev-vdW-DF2": 1.4, "RPBE+D4": 1.42}}}, {"defect": "the Rh interstitial", "searched": {"PET-MAD": {"starts": 133, "forms": 15, "paths": 428}, "r²SCAN+rVV10": {"forms": 7, "paths": 3, "further_tops_looked_at": 6}}, "forms": [{"form": "A", "Rh_atom_farthest_off_a_site": {"height_A": 0.2, "neighbours_A": {"C": [2.25, 2.26, 2.26, 2.26, 2.26, 2.26], "Rh": [2.48, 2.48, 2.48]}, "next_atom_beyond_those_A": 3.18, "Voronoi_volume_A3": 13.7, "from_the_nearest_Rh_site_A": 2.35, "Bader_charge_e": 0.24}, "host_atoms_well_off_their_sites": 1, "over_the_lowest_form_eV": {"r²SCAN+rVV10": 0.0}}, {"form": "B", "Rh_atom_farthest_off_a_site": {"height_A": 0.17, "neighbours_A": {"C": [2.2, 2.23, 2.23, 2.26, 2.32, 2.33], "Rh": [2.4, 2.46, 2.6]}, "next_atom_beyond_those_A": 3.08, "Voronoi_volume_A3": 13.6, "from_the_nearest_Rh_site_A": 2.15, "Bader_charge_e": 0.23}, "host_atoms_well_off_their_sites": 1, "over_the_lowest_form_eV": {"r²SCAN+rVV10": 0.16}}, {"form": "C", "Rh_atom_farthest_off_a_site": {"height_A": 0.16, "neighbours_A": {"C": [2.18, 2.18, 2.27, 2.29, 2.32, 2.33], "Rh": [2.38, 2.47, 2.64]}, "next_atom_beyond_those_A": 3.08, "Voronoi_volume_A3": 13.6, "from_the_nearest_Rh_site_A": 2.08, "Bader_charge_e": 0.23}, "host_atoms_well_off_their_sites": 1, "over_the_lowest_form_eV": {"r²SCAN+rVV10": 0.28}}, {"form": "D", "Rh_atom_farthest_off_a_site": {"height_A": 0.2, "neighbours_A": {"C": [2.17, 2.18, 2.21, 2.26, 2.31, 2.35], "Rh": [2.37, 2.5, 2.62]}, "next_atom_beyond_those_A": 3.04, "Voronoi_volume_A3": 13.6, "from_the_nearest_Rh_site_A": 2.09, "Bader_charge_e": 0.24}, "host_atoms_well_off_their_sites": 1, "over_the_lowest_form_eV": {"r²SCAN+rVV10": 0.44}}, {"form": "E", "Rh_atom_farthest_off_a_site": {"height_A": 0.16, "neighbours_A": {"C": [2.15, 2.17, 2.27, 2.43, 2.47, 2.55], "Rh": [2.34, 2.55, 2.59]}, "next_atom_beyond_those_A": 2.89, "Voronoi_volume_A3": 14.1, "from_the_nearest_Rh_site_A": 1.97, "Bader_charge_e": 0.21}, "host_atoms_well_off_their_sites": 1, "over_the_lowest_form_eV": {"r²SCAN+rVV10": 0.53}}, {"form": "F", "Rh_atom_farthest_off_a_site": {"height_A": 0.14, "neighbours_A": {"C": [2.19, 2.19, 2.2, 2.24, 2.24, 2.25], "Rh": [2.41, 2.44, 2.57]}, "next_atom_beyond_those_A": 3.19, "Voronoi_volume_A3": 13.2, "from_the_nearest_Rh_site_A": 2.18, "Bader_charge_e": 0.25}, "host_atoms_well_off_their_sites": 1, "over_the_lowest_form_eV": {"r²SCAN+rVV10": 0.53}}, {"form": "G", "Rh_atom_farthest_off_a_site": {"height_A": 0.17, "neighbours_A": {"C": [2.05, 2.32, 2.33, 2.33], "Rh": [2.45, 2.45, 2.45]}, "next_atom_beyond_those_A": 2.96, "Voronoi_volume_A3": 14.5, "from_the_nearest_Rh_site_A": 2.34, "Bader_charge_e": 0.19}, "host_atoms_well_off_their_sites": 1, "over_the_lowest_form_eV": {"r²SCAN+rVV10": 0.59}}], "formation_energy_eV": {"r²SCAN+rVV10": 1.19, "rev-vdW-DF2": 1.12, "RPBE+D4": 2.0}, "main_hops": [{"hop": 1, "between_forms": ["D", "E"], "atoms_that_move_A": [["Rh", 1.85]], "Rh_at_the_top": {"height_A": 0.04, "neighbours_A": {"C": [2.11, 2.25, 2.35, 2.66, 2.67], "Rh": [2.38, 2.39, 2.52]}, "next_atom_beyond_those_A": 2.79, "Voronoi_volume_A3": 14.5, "Bader_charge_e": 0.16}, "top_over_its_two_ends_eV": {"r²SCAN+rVV10": [0.2, 0.12]}, "top_over_the_lowest_form_eV": {"r²SCAN+rVV10": 0.64}}, {"hop": 2, "between_forms": ["E", "B"], "atoms_that_move_A": [["Rh", 2.63]], "Rh_at_the_top": {"height_A": 0.1, "neighbours_A": {"C": [2.08, 2.16, 2.49, 2.51], "Rh": [2.37, 2.4, 2.59]}, "next_atom_beyond_those_A": 2.65, "Voronoi_volume_A3": 14.5, "Bader_charge_e": 0.17}, "top_over_its_two_ends_eV": {"r²SCAN+rVV10": [0.32, 0.69]}, "top_over_the_lowest_form_eV": {"r²SCAN+rVV10": 0.85}}, {"hop": 3, "between_forms": ["A", "B"], "atoms_that_move_A": [["Rh", 2.42]], "Rh_at_the_top": {"height_A": 0.12, "neighbours_A": {"C": [2.06, 2.25, 2.34, 2.44], "Rh": [2.38, 2.4, 2.59]}, "next_atom_beyond_those_A": 2.81, "Voronoi_volume_A3": 14.5, "Bader_charge_e": 0.17}, "top_over_its_two_ends_eV": {"r²SCAN+rVV10": [0.86, 0.69]}, "top_over_the_lowest_form_eV": {"r²SCAN+rVV10": 0.86}}], "lowest_route_along_[-101]": {"hops_in_a_repeat": 6, "repeat_A": {"[-101]": 9.37, "[1-21]": 2.32}, "highest_hop": 3, "migration_barrier_eV": {"r²SCAN+rVV10": 0.86, "rev-vdW-DF2": 0.8, "RPBE+D4": 0.61}}, "lowest_route_along_[1-21]": {"hops_in_a_repeat": 6, "repeat_A": {"[-101]": 9.37, "[1-21]": 2.32}, "highest_hop": 3, "migration_barrier_eV": {"r²SCAN+rVV10": 0.86, "rev-vdW-DF2": 0.8, "RPBE+D4": 0.61}}}], "result": {"in the perfect crystal": {"carried_in_r²SCAN+rVV10_by": "the Rh vacancy", "activation_energy_eV": {"r²SCAN+rVV10": 3.94, "rev-vdW-DF2": 3.81, "RPBE+D4": 4.68}}, "along [-101]": {"carried_in_r²SCAN+rVV10_by": "the Rh interstitial", "activation_energy_eV": {"r²SCAN+rVV10": 2.04, "rev-vdW-DF2": 1.92, "RPBE+D4": 2.61}}, "along [1-21]": {"carried_in_r²SCAN+rVV10_by": "the Rh interstitial", "activation_energy_eV": {"r²SCAN+rVV10": 2.04, "rev-vdW-DF2": 1.92, "RPBE+D4": 2.61}}, "easiest_direction_less_the_perfect_crystal_eV": {"r²SCAN+rVV10": -1.89, "rev-vdW-DF2": -1.88, "RPBE+D4": -2.07}, "agreement": "The methods agree on the sign. In r²SCAN+rVV10, rev-vdW-DF2 and RPBE+D4 the activation energy is lower along the interface. They span 0.19 eV, or 9% of the largest.", "log10_rates": {"about": "The common logarithm of (kT/h) exp(−E/kT), per second, with that activation energy as E. The prefactor is assumed, and entropies and correlation are left out, so it may be off by a few powers of ten.", "at_100_C": {"easiest direction": {"r²SCAN+rVV10": -14.7, "rev-vdW-DF2": -13.0, "RPBE+D4": -22.4, "spread": 9.4}, "perfect crystal": {"r²SCAN+rVV10": -40.3, "rev-vdW-DF2": -38.6, "RPBE+D4": -50.3, "spread": 11.7}}, "at_400_C": {"easiest direction": {"r²SCAN+rVV10": -2.1, "rev-vdW-DF2": -1.2, "RPBE+D4": -6.4, "spread": 5.2}, "perfect crystal": {"r²SCAN+rVV10": -16.4, "rev-vdW-DF2": -15.4, "RPBE+D4": -21.9, "spread": 6.5}}}}, "structures": {"of": "the Rh interstitial, at the interface, relaxed in r²SCAN+rVV10", "cell_A": [[9.3746, 2.3196, 0.0], [-6.6962, 6.9589, 0.0], [0.0, 0.0, 22.1977]], "interface_at_z_A": 11.1, "symbols": "C C C C C C C C C C C C C C C C C C C C C C C C C C C C C C C C Rh Rh Rh Rh Rh Rh Rh Rh Rh Rh Rh Rh Rh C C C C C C C C C C C C C C C C C C C C C C C C C C C C C C C C Rh Rh Rh Rh Rh Rh Rh Rh Rh Rh Rh Rh Rh Rh Rh Rh Rh Rh Rh Rh Rh Rh Rh Rh Rh Rh Rh Rh Rh Rh Rh Rh Rh Rh Rh Rh Rh Rh Rh Rh Rh Rh Rh Rh Rh Rh Rh Rh Rh Rh Rh Rh Rh Rh Rh Rh Rh Rh Rh Rh Rh Rh Rh Rh Rh Rh Rh Rh Rh Rh Rh Rh Rh Rh Rh Rh Rh Rh Rh", "lowest_form_A": [[2.35, 0.58, 16.37], [3.34, 1.57, 16.11], [-2.7, 5.8, 16.1], [-1.7, 6.78, 16.35], [4.68, 1.19, 16.09], [5.68, 2.14, 15.91], [-1.03, 4.07, 16.09], [-0.01, 5.02, 16.35], [-0.35, 6.39, 16.39], [0.67, 7.37, 16.35], [7.01, 1.77, 16.1], [8.01, 2.73, 16.09], [0.66, 2.35, 16.37], [1.67, 3.3, 16.09], [1.34, 4.65, 16.1], [2.34, 5.62, 15.91], [2.01, 6.96, 16.09], [3.01, 7.92, 16.11], [9.35, 2.32, 16.37], [0.99, 0.98, 16.42], [3.0, 2.91, 15.91], [4.0, 3.87, 15.66], [3.66, 5.23, 15.66], [4.67, 6.2, 15.66], [4.34, 7.55, 15.91], [-4.03, 6.18, 16.09], [5.35, 3.48, 15.66], [6.36, 4.46, 15.66], [-3.36, 3.5, 15.66], [-2.36, 4.46, 15.91], [7.68, 4.08, 15.91], [-0.7, 2.72, 16.11], [9.03, 2.5, 18.63], [-1.7, 2.51, 18.7], [-3.03, 4.83, 18.7], [-4.35, 7.18, 18.63], [0.97, 2.53, 18.63], [-0.33, 4.84, 18.62], [-1.7, 7.15, 18.62], [3.67, 2.55, 18.7], [2.35, 4.85, 18.7], [0.98, 7.18, 18.62], [6.33, 2.54, 18.7], [5.01, 4.84, 18.72], [3.69, 7.16, 18.7], [2.34, 0.59, 13.06], [-3.02, 7.16, 12.93], [-2.69, 5.81, 12.84], [-1.36, 5.43, 12.83], [4.67, 1.17, 12.84], [-0.69, 7.74, 12.83], [-1.02, 4.08, 12.84], [0.31, 3.7, 12.93], [-0.35, 6.39, 12.87], [0.98, 6.01, 12.84], [7.01, 1.75, 12.84], [1.64, 8.32, 12.93], [0.65, 2.35, 13.06], [2.01, 1.96, 13.05], [1.32, 4.66, 12.84], [2.66, 4.27, 12.73], [1.99, 6.97, 12.84], [3.33, 6.59, 12.72], [9.35, 2.32, 13.06], [-5.37, 6.56, 13.06], [3.0, 2.92, 12.82], [4.33, 2.52, 12.72], [3.66, 5.24, 12.6], [5.0, 4.85, 12.53], [-5.04, 5.22, 12.82], [-3.7, 4.85, 12.73], [5.34, 3.49, 12.6], [6.68, 3.1, 12.72], [-3.36, 3.5, 12.6], [-2.02, 3.11, 12.72], [-1.7, 1.76, 12.81], [-0.37, 1.37, 13.05], [-5.71, 6.4, 20.83], [-0.34, 1.75, 20.83], [-1.68, 4.08, 20.82], [-3.04, 6.4, 20.82], [2.32, 1.75, 20.83], [0.99, 4.06, 20.81], [-0.35, 6.39, 20.81], [5.01, 1.74, 20.82], [3.66, 4.06, 20.83], [2.32, 6.4, 20.82], [1.0, 8.71, 20.82], [6.36, 4.07, 20.83], [5.01, 6.4, 20.83], [-4.36, 5.62, 0.79], [0.99, 0.98, 0.79], [-0.35, 3.3, 0.79], [-1.69, 5.62, 0.78], [3.68, 0.98, 0.79], [2.33, 3.3, 0.79], [0.99, 5.62, 0.78], [-0.35, 7.94, 0.78], [5.01, 3.3, 0.79], [3.67, 5.62, 0.79], [2.33, 7.93, 0.79], [7.69, 3.3, 0.79], [-3.03, 3.3, 0.79], [-3.03, 4.85, 2.97], [-4.37, 7.17, 2.98], [0.99, 2.52, 2.98], [-0.35, 4.84, 2.97], [-1.69, 7.17, 2.97], [3.67, 2.52, 2.98], [2.33, 4.84, 2.97], [0.99, 7.16, 2.97], [6.35, 2.52, 2.97], [5.01, 4.84, 2.96], [3.67, 7.17, 2.97], [9.03, 2.53, 2.98], [-1.68, 2.52, 2.98], [-1.7, 4.08, 5.16], [-3.03, 6.39, 5.16], [2.34, 1.76, 5.16], [0.99, 4.08, 5.16], [-0.35, 6.39, 5.17], [5.02, 1.76, 5.16], [3.67, 4.08, 5.16], [2.33, 6.38, 5.16], [0.99, 8.71, 5.16], [6.34, 4.08, 5.16], [5.01, 6.38, 5.16], [-5.71, 6.38, 5.16], [-0.36, 1.76, 5.16], [-0.36, 3.3, 7.31], [-1.69, 5.62, 7.33], [3.67, 0.99, 7.31], [2.34, 3.3, 7.32], [0.99, 5.62, 7.33], [-0.35, 7.94, 7.33], [5.0, 3.3, 7.33], [3.67, 5.62, 7.33], [2.33, 7.93, 7.31], [7.68, 3.31, 7.32], [-3.03, 3.3, 7.33], [-4.37, 5.61, 7.32], [0.99, 0.98, 7.29], [-0.36, 4.85, 9.48], [-1.68, 7.17, 9.48], [3.67, 2.53, 9.48], [2.33, 4.84, 9.48], [0.99, 7.16, 9.48], [6.35, 2.53, 9.48], [5.01, 4.85, 9.51], [3.67, 7.16, 9.48], [8.96, 2.48, 9.42], [-1.7, 2.53, 9.48], [-3.03, 4.85, 9.48], [-4.3, 7.13, 9.43], [0.99, 0.98, 11.3], [0.98, 2.6, 9.43]], "top_of_the_easiest_route_A": [[2.35, 0.58, 16.37], [3.34, 1.57, 16.11], [-2.7, 5.8, 16.1], [-1.7, 6.78, 16.35], [4.68, 1.19, 16.09], [5.68, 2.14, 15.91], [-1.03, 4.07, 16.09], [-0.01, 5.02, 16.35], [-0.35, 6.39, 16.39], [0.67, 7.37, 16.35], [7.01, 1.77, 16.1], [8.01, 2.73, 16.09], [0.66, 2.35, 16.37], [1.67, 3.3, 16.09], [1.34, 4.65, 16.1], [2.34, 5.62, 15.91], [2.01, 6.96, 16.09], [3.01, 7.92, 16.11], [9.35, 2.32, 16.37], [0.99, 0.98, 16.42], [3.0, 2.91, 15.91], [4.0, 3.87, 15.66], [3.66, 5.23, 15.66], [4.67, 6.2, 15.66], [4.34, 7.55, 15.91], [-4.03, 6.18, 16.09], [5.35, 3.48, 15.66], [6.36, 4.46, 15.66], [-3.36, 3.5, 15.66], [-2.36, 4.46, 15.91], [7.68, 4.08, 15.91], [-0.7, 2.72, 16.11], [9.03, 2.5, 18.63], [-1.7, 2.51, 18.7], [-3.03, 4.83, 18.7], [-4.35, 7.18, 18.63], [0.97, 2.53, 18.63], [-0.33, 4.84, 18.62], [-1.7, 7.15, 18.62], [3.67, 2.55, 18.7], [2.35, 4.85, 18.7], [0.98, 7.18, 18.62], [6.33, 2.54, 18.7], [5.01, 4.84, 18.72], [3.69, 7.16, 18.7], [2.35, 0.59, 13.03], [-3.02, 7.17, 12.89], [-2.69, 5.82, 12.83], [-1.35, 5.43, 12.9], [4.68, 1.18, 12.82], [-0.68, 7.75, 12.86], [-1.02, 4.09, 12.97], [0.32, 3.7, 13.03], [-0.35, 6.4, 12.91], [0.99, 6.01, 12.85], [7.02, 1.76, 12.9], [1.66, 8.32, 12.97], [0.67, 2.35, 13.18], [2.02, 1.96, 13.05], [1.33, 4.66, 12.86], [2.66, 4.27, 12.71], [2.0, 6.98, 12.83], [3.33, 6.6, 12.68], [9.36, 2.32, 13.11], [-5.36, 6.58, 13.02], [3.0, 2.91, 12.79], [4.34, 2.52, 12.7], [3.67, 5.24, 12.57], [5.01, 4.85, 12.52], [-5.03, 5.24, 12.76], [-3.69, 4.86, 12.71], [5.35, 3.49, 12.61], [6.68, 3.1, 12.78], [-3.35, 3.5, 12.64], [-2.03, 3.12, 12.85], [-1.68, 1.76, 12.91], [-0.36, 1.37, 13.25], [-5.71, 6.4, 20.83], [-0.34, 1.75, 20.83], [-1.68, 4.08, 20.82], [-3.04, 6.4, 20.81], [2.32, 1.74, 20.83], [0.98, 4.06, 20.81], [-0.35, 6.39, 20.81], [5.01, 1.74, 20.82], [3.66, 4.06, 20.83], [2.31, 6.4, 20.82], [1.0, 8.71, 20.81], [6.36, 4.07, 20.83], [5.01, 6.4, 20.83], [-4.37, 5.61, 0.78], [0.99, 0.98, 0.79], [-0.36, 3.3, 0.78], [-1.69, 5.62, 0.78], [3.67, 0.98, 0.78], [2.33, 3.3, 0.78], [0.98, 5.61, 0.77], [-0.35, 7.93, 0.78], [5.01, 3.3, 0.78], [3.67, 5.61, 0.78], [2.32, 7.93, 0.78], [7.68, 3.3, 0.79], [-3.03, 3.3, 0.78], [-3.03, 4.85, 2.96], [-4.37, 7.16, 2.97], [0.98, 2.52, 2.97], [-0.36, 4.84, 2.96], [-1.7, 7.16, 2.97], [3.66, 2.52, 2.97], [2.32, 4.84, 2.95], [0.98, 7.16, 2.96], [6.34, 2.52, 2.97], [5.01, 4.84, 2.95], [3.66, 7.17, 2.96], [9.02, 2.52, 2.97], [-1.69, 2.52, 2.97], [-1.7, 4.07, 5.16], [-3.04, 6.39, 5.16], [2.33, 1.75, 5.15], [0.99, 4.07, 5.14], [-0.36, 6.38, 5.16], [5.0, 1.75, 5.16], [3.68, 4.08, 5.13], [2.32, 6.36, 5.12], [0.98, 8.7, 5.15], [6.34, 4.07, 5.15], [5.0, 6.39, 5.14], [-5.71, 6.38, 5.15], [-0.36, 1.75, 5.15], [-0.36, 3.3, 7.29], [-1.7, 5.62, 7.33], [3.65, 0.97, 7.33], [2.35, 3.3, 7.28], [0.98, 5.6, 7.31], [-0.36, 7.93, 7.32], [5.0, 3.3, 7.32], [3.67, 5.61, 7.31], [2.33, 7.9, 7.27], [7.67, 3.29, 7.29], [-3.04, 3.3, 7.33], [-4.38, 5.62, 7.33], [0.98, 0.97, 7.29], [-0.38, 4.86, 9.47], [-1.72, 7.16, 9.48], [3.65, 2.53, 9.47], [2.33, 4.84, 9.46], [0.97, 7.14, 9.45], [6.32, 2.52, 9.47], [5.01, 4.84, 9.49], [3.64, 7.16, 9.47], [8.95, 2.4, 9.37], [-1.7, 2.52, 9.46], [-3.04, 4.85, 9.48], [-4.41, 7.19, 9.48], [-0.08, 1.55, 11.22], [1.02, 2.64, 9.38]]}, "notes_on_the_results": {"doubts": ["For the Rh vacancy, at the interface: in RPBE+D4, the program warns that its dispersion energy in the cell without the defect may not compare with other structures'.", "For the Rh vacancy, at the interface: in RPBE+D4, the program warns that its dispersion energy at its lowest form may not compare with other structures'.", "For the Rh vacancy, at the interface: in RPBE+D4, the program warns that its dispersion energy at its highest point along [-101] may not compare with other structures'.", "For the Rh vacancy, at the interface: in RPBE+D4, the program warns that its dispersion energy at its highest point along [1-21] may not compare with other structures'.", "For the Rh interstitial, at the interface: in RPBE+D4, the program warns that its dispersion energy in the cell without the defect may not compare with other structures'.", "For the Rh interstitial, at the interface: in RPBE+D4, the program warns that its dispersion energy at its lowest form may not compare with other structures'.", "For the Rh interstitial, at the interface: in RPBE+D4, the program warns that its dispersion energy at its highest point along [-101] may not compare with other structures'.", "For the Rh interstitial, at the interface: in RPBE+D4, the program warns that its dispersion energy at its highest point along [1-21] may not compare with other structures'."]}, "run_times": ["r²SCAN+rVV10 stresses of the perfect crystal, for its lattice, in the DFT code (1 atoms): 10 s on 16 vCPUs (AMD EPYC).", "search for forms and paths on the learned potential PET-MAD, 2 runs (154 to 156 atoms): 1,085 to 5,120 s each on 16 vCPUs (AMD EPYC).", "r²SCAN+rVV10 relaxations of forms, paths and saddles in the DFT code, 38 runs (107 to 156 atoms): 158 to 17,492 s each on 8 vCPUs (AMD EPYC, Intel Xeon).", "search for forms and paths on the learned potential PET-MAD, 16 runs (107 to 156 atoms): 2 to 3,461 s each on 8 vCPUs (AMD EPYC, Intel Xeon).", "r²SCAN+rVV10 single point, with a search for lower electronic states, in the DFT code, 19 runs (154 to 156 atoms): 1,319 to 6,417 s each on 16 vCPUs (AMD EPYC, Intel Xeon, Intel Xeon 6975P-C).", "rev-vdW-DF2 stresses of the perfect crystal, for its lattice, in the DFT code (1 atoms): 8 s on 16 vCPUs (AMD EPYC).", "rev-vdW-DF2 single point, with a search for lower electronic states, in the DFT code, 4 runs (154 atoms): 348 to 534 s each on 16 vCPUs (Intel Xeon).", "RPBE+D4 stresses of the perfect crystal, for its lattice, in the DFT code (1 atoms): 10 s on 16 vCPUs (AMD EPYC).", "RPBE+D4 single point, with a search for lower electronic states, in the DFT code, 4 runs (154 atoms): 301 to 608 s each on 16 vCPUs (Intel Xeon).", "rev-vdW-DF2 single point, with a search for lower electronic states, in the DFT code, 3 runs (156 atoms): 20 to 24 s each on one H100.", "RPBE+D4 single point, with a search for lower electronic states, in the DFT code, 3 runs (156 atoms): 19 to 31 s each on one H100.", "r²SCAN+rVV10 single point, with a search for lower electronic states, in the DFT code, 8 runs (107 to 155 atoms): 32 to 84 s each on one H200.", "rev-vdW-DF2 single point, with a search for lower electronic states, in the DFT code, 5 runs (108 to 155 atoms): 19 to 27 s each on one H200.", "RPBE+D4 single point, with a search for lower electronic states, in the DFT code, 5 runs (108 to 155 atoms): 17 to 21 s each on one H200.", "rev-vdW-DF2 single point, with a search for lower electronic states, in the DFT code, 2 runs (107 atoms): 304 to 312 s each on 8 vCPUs (AMD EPYC).", "RPBE+D4 single point, with a search for lower electronic states, in the DFT code, 2 runs (107 atoms): 243 to 300 s each on 8 vCPUs (AMD EPYC)."]}